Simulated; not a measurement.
{"formula": "YIrAl11", "space_group": "C2/m", "property": "orbital make-up of the electronic states", "method": {"name": "r²SCAN, with Löwdin's projections of the states", "program": "our DFT code", "known_error": "In our tests on 61 crystals, our DFT code and VASP agreed within 0.05 eV on a centre and 1 point on a share nine times in ten, but another choice of orbitals often changes a share by 10 to 60% of itself, and typically moves a centre by 0.1 eV, or by 0.3 for an early metal's d and 0.7 for a metal's p."}, "notes": ["Our DFT code projects the states on free atoms' orbitals, made orthogonal by Löwdin's method, and our own script averages over energy, so counts and shares are approximate.", "A shell's centre is the mean energy of the middle 80% of its filled states, over all its element's atoms, and its marks are the means around their 10% and 90% points. Its count includes its share of the bonds, so a formally empty shell has one too.", "Energies are from the Fermi level, and states are counted down to −12 eV, or −17 for Y 4d and Al 3p. A shell may have gaps between its marks, so its centre is a mean and needn't be a level. Weight in a distant band can pull a mark far out, and the centre too.", "Densities of states are of both spins, and are converged to about 5%, except beside narrow peaks and in dips. Those at the Fermi level are averaged over about 0.1 eV, so beside a steep edge they take in its tail.", "The rest of the states lies in shells that aren't named, such as most elements' outer s, or in no orbital, as between the atoms. Most metals' empty p shells aren't projected on, so their neighbours' counts and shares take in part of that weight.", "The d shell of Y is wide enough to take in part of the neighbours' states, so its weight in the filled states and at the Fermi level can be too high.", "These states are calculated without spin–orbit coupling, which would split Ir 5d."], "structure": {"cell": {"a": 5.169, "b": 12.592, "c": 7.09, "beta": 110.33}, "sites": [["Y", "2a", 0, 0, 0], ["Ir", "2d", 0, 0.5, 0.5], ["Al", "2c", 0, 0, 0.5], ["Al", "4e", 0.25, 0.25, 0], ["Al", "8j", 0.1086, 0.3913, 0.2247], ["Al", "8j", 0.1816, 0.1745, 0.3578]], "relaxed_in": "r²SCAN", "starting_structure": "a guess, made by putting other elements into a known structure and scaling its cell"}, "values": {"filled_shells": {"Y 4d": {"electrons_per_atom": 2.2, "centre_eV": -2.67, "lower_mark_eV": -6.6, "upper_mark_eV": -0.4}, "Ir 5d": {"electrons_per_atom": 8.2, "centre_eV": -4.0, "lower_mark_eV": -6.0, "upper_mark_eV": -1.8}, "Al 3p": {"electrons_per_atom": 2.1, "centre_eV": -4.54, "lower_mark_eV": -8.9, "upper_mark_eV": -1.0}}, "states_at_the_fermi_level_per_eV_per_atom": 0.39, "mean_states_per_eV_per_atom_in_ranges_from_the_fermi_level": {"−1.5 to 0 eV": 0.32, "−0.3 to 0 eV": 0.37, "0 to 0.3 eV": 0.45, "0 to 1.5 eV": 0.45}, "shares_at_the_fermi_level_percent": {"Al 3p": 49, "Y 4d": 13, "Ir 5d": 7, "the rest": 31}, "states_at_the_fermi_level_per_eV_per_atom_of_its_element": {"Y 4d": 0.65, "Ir 5d": 0.35, "Al 3p": 0.23}}, "ground_state": {"method": "r²SCAN", "program": "our DFT code", "energy_above_hull_meV_per_atom": 75, "magnetic_order": "none"}, "notes_on_the_results": {"notes": ["Within 1.5 eV of the Fermi level the density of states, per eV and atom and averaged over about 0.1 eV, is highest (0.51) at +1.40 eV. Within 1.5 eV of the Fermi level it is lowest (0.28) at −1.15 eV."]}, "run_times": {"this_property": ["Our DFT code, r²SCAN single point with density of states (13 atoms, 384 k-points, 2,250-point k-mesh for the density of states): 34 s on 16 vCPUs (AMD EPYC)."]}}